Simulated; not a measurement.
{"property": "nucleation of a metal on a surface: a small cluster, flat against heaped", "metal": "Ag", "atoms": 3, "substrate": "TiN(111), with a full layer of NH in the places of the next N", "series": ["Ag clusters on TiN(111), with a full layer of NH in the places of the next N, by the number of atoms", "Clusters of 3 atoms on TiN(111), with a full layer of NH in the places of the next N, by the metal", "Clusters of 3 Ag atoms, by the substrate"], "slab": "The slab was cut from the bulk crystal, with 7 atomic layers, of which 4 are Ti. The lowest 3 are held at the bulk's places. A held layer of O covers its back. Its cell has 120 atoms. The full, ordered layer is an idealised ending.", "method": "Plane-wave PAW DFT, with a dipole correction, a 3×3 k-mesh and 0.15 eV of Gaussian smearing, from which the energies are extrapolated to none. r²SCAN+rVV10 (cutoff 570 eV) chose the structures. RPBE (510 eV) and PBEsol (510 eV) relaxed those again wherever they give a value, with no wider search. All are on r²SCAN+rVV10's lattice. In the DFT code each final energy had a search for lower electronic states with collinear spins, which doesn't try every magnetic order. There is no spin–orbit, zero-point or thermal term, and no vibrations were calculated. The free atom is in each method's lowest state, which needn't be the real atom's.", "search": "The learned potentials PET-MAD-S v1.6.0 and PET-OMat-S v1.0.0 (with D3) and a third one relaxed 370 random, grown and altered starts, and any that split or came within 4.3 Å of its periodic image was dropped. r²SCAN+rVV10 at 450 eV on a 2×2 k-mesh shifted off Γ began to relax 17 of their low structures, and went on with 6, of which 4 had the full settings. A potential also chose some of the relaxations' steps, but every structure here ends on DFT's own forces (at most 0.06 eV/Å, or 0.08 in the other relaxed methods).", "definitions": "A cluster is heaped if an atom sits on top of others, or stands over 1.2 Å above one and clearly further from the slab, so an upright one counts. Any other is called flat, and can be tilted, puckered or even three-dimensional. Either may be a saddle. One under which a bond of the slab has parted counts apart, as reacted. Reactions, alloying and defects weren't searched for. But for their difference, the energies are of the lower of flat and heaped, and a positive binding is a gain.", "known_errors": "This method missed our own marks against measurements. In r²SCAN+rVV10, dimers' binding on metals had a median error of 47% (0.09 eV; always guessing the measured median gives 34%), too strong in 6 of 14, with the right sign in 10 of 11 changes over 0.1 eV. Lone atoms' binding, nearly all on metals, had a median error of 26% (0.53 eV; always guessing the measured median gives 15%), too strong in 21 of 26, with the right sign in 48 of 62 changes over 0.1 eV. Whether the flat cluster of six is the lower gave the observed wetting in 50 of 59 pairs, and wrongly said 'wets' in 9 and 'does not wet' in 0, while guessing that metals alone are wetted gets 50. No nitride, silica or passivated face was among these. A search of twice the effort from another seed, on 25 random pairs of this sort, ended over 0.1 eV lower for 8 of 129 structures and as much higher for 1 (by at most 1.2 eV, or 11% of that one's binding against free atoms). It found 6 forms that the first hadn't, and missed 3. With a denser mesh (and a metal one layer thicker) or a wider sheet, the binding per atom of 12 clusters of four against free atoms moved by at most 0.09 eV (2%). Heaped less flat moved by at most 0.11 eV (10% of its mean size), but for one case whose new search missed the lowest heap, by 2.0 eV.", "doubts": ["Some of these results are doubtful; see the notes after them."], "energies_eV": {"heaped less flat, for the whole cluster (positive if flat is lower)": {"r²SCAN+rVV10": -0.31, "RPBE": 0.52, "PBEsol": -0.42}, "binding per atom, against lone adatoms": {"r²SCAN+rVV10": 0.87, "RPBE": 0.62, "PBEsol": 0.84}, "binding of the last atom, against a lone adatom": {"r²SCAN+rVV10": 1.19, "RPBE": 0.84, "PBEsol": 1.18}, "energy per atom over the bulk metal": {"r²SCAN+rVV10": 1.63, "RPBE": 1.07, "PBEsol": 1.54}, "binding per atom, against free atoms": {"r²SCAN+rVV10": 1.54, "RPBE": 0.95, "PBEsol": 1.55}}, "agreement_on_the_sign": {"heaped less flat, for the whole cluster (positive if flat is lower)": "the methods disagree", "binding per atom, against lone adatoms": "all 3 methods agree"}, "structures_in_r²SCAN+rVV10": {"surface_cell_ang": [[10.35, 0.0], [-5.17, 8.96]], "flat": {"shape": "a line", "raised_atoms": 0, "distances_between_neighbours_ang": [2.61, 2.62], "each_atom's_nearest_in_the_slab_ang": ["H 2.43, H 2.65, H 2.68", "H 2.36", "H 2.46, H 2.60, H 2.67"], "heights_over_the_clean_slab's_highest_atom_but_H_ang": [3.02, 3.03, 3.01], "largest_move_of_a_slab_atom_but_H_ang": 0.04, "bader_charge_e": -0.4, "atoms'_Hirshfeld_moments_muB": [0.0, 0.0, 0.0], "moment_of_the_cell_muB": 0.0, "work_function_eV": 4.46, "binding_within_the_cluster_lifted_off_and_frozen_eV": 2.72, "binding_of_that_frozen_cluster_to_the_slab_eV": 1.61, "distance_to_its_periodic_image_ang": 5.1, "atoms_from_its_middle_ang": ["Ag 1.30 -2.27 0.00", "Ag 0.01 0.00 0.01", "Ag -1.30 2.27 -0.01"], "nearest_slab_atoms_ang": ["H -0.64 1.02 -2.02", "H 1.95 -3.48 -2.00", "H -0.61 3.81 -2.00", "H 1.90 -0.64 -2.00", "H -3.08 2.39 -2.00", "H -0.48 -2.01 -2.00", "N -0.60 0.94 -3.06", "N 1.99 -3.54 -3.03"]}, "heaped": {"shape": "planar", "raised_atoms": 1, "distances_between_neighbours_ang": [2.62, 2.63, 2.69], "each_atom's_nearest_in_the_slab_ang": ["H 3.72", "N 2.24, H 2.30, H 2.49, H 2.51", "N 2.23, H 2.32, H 2.53, H 2.53"], "heights_over_the_clean_slab's_highest_atom_but_H_ang": [4.18, 1.9, 1.95], "largest_move_of_a_slab_atom_but_H_ang": 0.11, "bader_charge_e": 0.45, "atoms'_Hirshfeld_moments_muB": [0.0, 0.0, 0.0], "moment_of_the_cell_muB": 0.0, "work_function_eV": 2.8, "binding_within_the_cluster_lifted_off_and_frozen_eV": 2.86, "binding_of_that_frozen_cluster_to_the_slab_eV": 1.77, "distance_to_its_periodic_image_ang": 7.7, "atoms_from_its_middle_ang": ["Ag -0.03 -0.01 1.50", "Ag -1.33 -0.01 -0.78", "Ag 1.36 0.02 -0.72"], "nearest_slab_atoms_ang": ["N 2.60 0.03 -2.58", "N -2.65 0.03 -2.59", "H -3.36 0.06 -1.86", "H 3.36 0.03 -1.89", "H 0.02 -1.88 -1.71", "H -0.01 1.91 -1.70", "N -0.04 -1.50 -2.66", "N -0.03 1.56 -2.66", "Ti 0.84 0.03 -3.68", "Ti -1.78 -1.46 -3.72", "H 2.55 -2.96 -1.66", "H 2.55 3.01 -1.66", "Ti -1.77 1.52 -3.73", "H -2.67 -2.98 -1.64"]}}, "lone_adatom": {"binding_against_the_free_atom_eV": {"r²SCAN+rVV10": 0.68, "RPBE": 0.33, "PBEsol": 0.71}, "in_r²SCAN+rVV10": {"each_atom's_nearest_in_the_slab_ang": ["H 2.35, H 2.35, H 2.37"], "heights_over_the_clean_slab's_highest_atom_but_H_ang": [2.8], "largest_move_of_a_slab_atom_but_H_ang": 0.04, "bader_charge_e": -0.28, "atoms'_Hirshfeld_moments_muB": [0.0], "moment_of_the_cell_muB": 0.0, "work_function_eV": 3.9}}, "free_atom's_unpaired_electrons": {"r²SCAN+rVV10": 1.0, "RPBE": 1.0, "PBEsol": 1.0}, "bulk_metal_cohesive_energy_eV": {"r²SCAN+rVV10": 3.17, "RPBE": 2.02, "PBEsol": 3.09}, "clean_slab_in_r²SCAN+rVV10": {"work_function_eV": 2.51}, "other_runs": "Those of the lone adatom, the clean slab and the other references are in this pair's record of two atoms, and each smaller cluster's in its own.", "notes_on_the_results": {"doubts": ["The lone adatom is only metastable. A separate search found one that stretches or opens a bond of the surface, and is more strongly bound by 0.70 eV in r²SCAN+rVV10 (51% of its binding) and 0.22 eV in RPBE (40% of its binding)."]}, "run_times": ["relaxations with a learned potential, and not DFT, 4 runs (123 atoms): 1 to 12 s each on one shared H100.", "search for a cluster's structures on the learned potential PET-MAD-S v1.6.0 (123 atoms): 416 s on 8 vCPUs (AMD EPYC).", "search for a cluster's structures on the learned potential PET-OMat-S v1.0.0 (123 atoms): 464 s on 8 vCPUs (AMD EPYC).", "r²SCAN+rVV10 points of a first look at a cluster, in the DFT code, 5 runs (123 atoms): 155 to 203 s each on 8 vCPUs (AMD EPYC 9755, Intel Xeon).", "r²SCAN+rVV10 points of a first look at a cluster (first steps chosen on PET-OMat-S v1.0.0, corrected to them), in the DFT code, 8 runs (123 atoms): 134 to 634 s each on 8 vCPUs (AMD EPYC 9755, Intel Xeon).", "r²SCAN+rVV10 points of a first look at a cluster (first steps chosen on PET-MAD-S v1.6.0, corrected to them), in the DFT code, 4 runs (123 atoms): 119 to 179 s each on 8 vCPUs (AMD EPYC 9755).", "r²SCAN+rVV10 points that relax a cluster, with the search for lower states (first steps chosen on PET-OMat-S v1.0.0, corrected to them), in the DFT code, 2 runs (123 atoms): 903 to 2,515 s each on 32 vCPUs (AMD EPYC 9755, Intel Xeon).", "r²SCAN+rVV10 points that relax a cluster, with the search for lower states (first steps chosen on PET-MAD-S v1.6.0, corrected to them), in the DFT code (123 atoms): 762 s on 32 vCPUs (AMD EPYC 9755).", "r²SCAN+rVV10 points that relax a cluster, with the search for lower states, in the DFT code (123 atoms): 875 s on 32 vCPUs (AMD EPYC 9755).", "RPBE points that relax a cluster, with the search for lower states (first steps chosen on PET-MAD-S v1.6.0, corrected to them), in the DFT code (123 atoms): 568 s on 32 vCPUs (AMD EPYC 9755).", "PBEsol points that relax a cluster, with the search for lower states (first steps chosen on PET-MAD-S v1.6.0, corrected to them), in the DFT code (123 atoms): 245 s on 32 vCPUs (AMD EPYC).", "r²SCAN+rVV10 single points of a cluster lifted off its slab, with the search for lower states, in the DFT code, 2 runs (3 atoms): 86 to 110 s each on 8 vCPUs (AMD EPYC 9755).", "RPBE points that relax a cluster, with the search for lower states (first steps chosen on PET-OMat-S v1.0.0, corrected to them), in the DFT code (123 atoms): 1,683 s on 32 vCPUs (Intel Xeon).", "PBEsol points that relax a cluster, with the search for lower states (first steps chosen on PET-OMat-S v1.0.0, corrected to them), in the DFT code (123 atoms): 245 s on 32 vCPUs (Intel Xeon)."]}